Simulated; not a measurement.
{"series": "Selective deposition: Ru(chd)(CO)₃ [tricarbonyl(1,3-cyclohexadiene)ruthenium] on a layer of Hacac [acetylacetone (enol)] on each surface", "what_changes": "the surface", "about": "These values are gathered from the members' own records, and the series may have further members that aren't given here. A pair of members is compared in the methods that have both. The methods disagree on it if two put it in opposite orders, each by more than any stated margin, and it's otherwise too close to tell if one is within that margin. Signs are counted likewise. A percentage is null where the mean size is within the margin. Agreement between methods doesn't show that they're right.", "quantities": [{"quantity": "the whole precursor's adsorption energy on the full layer, in eV", "methods_and_checks": ["Plane-wave PAW DFT on slabs in the DFT code. Learned potentials proposed the structures, r²SCAN+rVV10 converged them, and any other method is a single point on those. Energies have no zero-point terms. Each member has the fastest of its searched reactions, by transition-state theory at 250 °C and 10 Pa, so the sort can change along the series. A product can fall back until its by-product leaves, or until a further step uses it up, which is assumed to take a second. An H atom that splits off an arriving molecule on a metal is assumed not to return. The layer is one packing in a small periodic cell, on an ideal slab, and a missing molecule repeats in every cell. A real layer has a range of gaps, and boundaries and dirt, and can spread aside to make room. A co-reactant can also change it, as by hydrolysing a silane's remaining ligands. So these numbers don't say whether a real film grows. No barrier in a layer has been checked against a measurement. Forty cases on layers were searched again, from another seed and with twice the effort. In r²SCAN+rVV10, 76 bound states moved by 0.06 eV on average (5% of the binding), and three were lower by 0.2 to 0.9 eV. 126 reactions' tops moved by 0.15 eV (13% of their mean distance from the gas's level): 12 were lower by 0.2 to 1.3 eV, and 14 higher by 0.2 to 1.0. So the fastest rate at 250 °C moved over a hundredfold on 17 of 75 faces. Both searches share their potentials and their rules for sites, and can miss the same path. These are calculated steps on ideal slabs, and no forecast of whether or where a film grows, even where the methods agree. A rule that we built on such steps called 22 of 50 published cases of selective deposition rightly (44%), where always saying “no selectivity” gets 25."], "members": [{"member": "amorphous Si₃N₄ with 4.3 NH₂ and 4.3 NH per nm²", "r²SCAN+rVV10": -0.62, "rev-vdW-DF2": -0.55, "optB88-vdW": -0.79, "HSE06-D3(BJ)": -0.62, "ωB97M-V": -0.67}, {"member": "bare Ru(0001)", "r²SCAN+rVV10": -0.79, "rev-vdW-DF2": -0.67, "optB88-vdW": -0.91}]}, {"quantity": "the energy of the fastest reaction's top on the full layer, from the reactants, in eV", "methods_and_checks": ["Plane-wave PAW DFT on slabs in the DFT code. Learned potentials proposed the structures, r²SCAN+rVV10 converged them, and any other method is a single point on those. Energies have no zero-point terms. Each member has the fastest of its searched reactions, by transition-state theory at 250 °C and 10 Pa, so the sort can change along the series. A product can fall back until its by-product leaves, or until a further step uses it up, which is assumed to take a second. An H atom that splits off an arriving molecule on a metal is assumed not to return. The layer is one packing in a small periodic cell, on an ideal slab, and a missing molecule repeats in every cell. A real layer has a range of gaps, and boundaries and dirt, and can spread aside to make room. A co-reactant can also change it, as by hydrolysing a silane's remaining ligands. So these numbers don't say whether a real film grows. No barrier in a layer has been checked against a measurement. Forty cases on layers were searched again, from another seed and with twice the effort. In r²SCAN+rVV10, 76 bound states moved by 0.06 eV on average (5% of the binding), and three were lower by 0.2 to 0.9 eV. 126 reactions' tops moved by 0.15 eV (13% of their mean distance from the gas's level): 12 were lower by 0.2 to 1.3 eV, and 14 higher by 0.2 to 1.0. So the fastest rate at 250 °C moved over a hundredfold on 17 of 75 faces. Both searches share their potentials and their rules for sites, and can miss the same path. These are calculated steps on ideal slabs, and no forecast of whether or where a film grows, even where the methods agree. A rule that we built on such steps called 22 of 50 published cases of selective deposition rightly (44%), where always saying “no selectivity” gets 25."], "members": [{"member": "amorphous Si₃N₄ with 4.3 NH₂ and 4.3 NH per nm²", "note": "[C₅H₇O₂]* + Ru(chd)(CO)₃ → [C₅H₇O₂]Ru(chd)(CO)₂* + CO, where the inhibitor's group is in square brackets.", "r²SCAN+rVV10": 1.13, "rev-vdW-DF2": 1.18, "optB88-vdW": 0.94, "HSE06-D3(BJ)": 1.21, "ωB97M-V": 1.13}, {"member": "bare Ru(0001)", "note": "Ru(chd)(CO)₃ → C₉H₇O₃Ru* + H*, by C–H scission. Somewhere on its path inhibitors have moved across the face, with no barrier calculated for that.", "r²SCAN+rVV10": 0.81, "rev-vdW-DF2": 0.8, "optB88-vdW": 0.47}]}, {"quantity": "the whole precursor's adsorption energy on the layer with one molecule missing, in eV", "methods_and_checks": ["Plane-wave PAW DFT on slabs in the DFT code. Learned potentials proposed the structures, r²SCAN+rVV10 converged them, and any other method is a single point on those. Energies have no zero-point terms. Each member has the fastest of its searched reactions, by transition-state theory at 250 °C and 10 Pa, so the sort can change along the series. A product can fall back until its by-product leaves, or until a further step uses it up, which is assumed to take a second. An H atom that splits off an arriving molecule on a metal is assumed not to return. The layer is one packing in a small periodic cell, on an ideal slab, and a missing molecule repeats in every cell. A real layer has a range of gaps, and boundaries and dirt, and can spread aside to make room. A co-reactant can also change it, as by hydrolysing a silane's remaining ligands. So these numbers don't say whether a real film grows. No barrier in a layer has been checked against a measurement. Forty cases on layers were searched again, from another seed and with twice the effort. In r²SCAN+rVV10, 76 bound states moved by 0.06 eV on average (5% of the binding), and three were lower by 0.2 to 0.9 eV. 126 reactions' tops moved by 0.15 eV (13% of their mean distance from the gas's level): 12 were lower by 0.2 to 1.3 eV, and 14 higher by 0.2 to 1.0. So the fastest rate at 250 °C moved over a hundredfold on 17 of 75 faces. Both searches share their potentials and their rules for sites, and can miss the same path. These are calculated steps on ideal slabs, and no forecast of whether or where a film grows, even where the methods agree. A rule that we built on such steps called 22 of 50 published cases of selective deposition rightly (44%), where always saying “no selectivity” gets 25."], "members": [{"member": "amorphous Si₃N₄ with 4.3 NH₂ and 4.3 NH per nm²", "r²SCAN+rVV10": -0.79, "rev-vdW-DF2": -0.68, "optB88-vdW": -0.99, "HSE06-D3(BJ)": -0.76, "ωB97M-V": -0.86}, {"member": "bare Ru(0001)", "r²SCAN+rVV10": -3.2, "rev-vdW-DF2": -2.61, "optB88-vdW": -2.48}]}, {"quantity": "the energy of the fastest reaction's top on the layer with one molecule missing, from the reactants, in eV", "methods_and_checks": ["Plane-wave PAW DFT on slabs in the DFT code. Learned potentials proposed the structures, r²SCAN+rVV10 converged them, and any other method is a single point on those. Energies have no zero-point terms. Each member has the fastest of its searched reactions, by transition-state theory at 250 °C and 10 Pa, so the sort can change along the series. A product can fall back until its by-product leaves, or until a further step uses it up, which is assumed to take a second. An H atom that splits off an arriving molecule on a metal is assumed not to return. The layer is one packing in a small periodic cell, on an ideal slab, and a missing molecule repeats in every cell. A real layer has a range of gaps, and boundaries and dirt, and can spread aside to make room. A co-reactant can also change it, as by hydrolysing a silane's remaining ligands. So these numbers don't say whether a real film grows. No barrier in a layer has been checked against a measurement. Forty cases on layers were searched again, from another seed and with twice the effort. In r²SCAN+rVV10, 76 bound states moved by 0.06 eV on average (5% of the binding), and three were lower by 0.2 to 0.9 eV. 126 reactions' tops moved by 0.15 eV (13% of their mean distance from the gas's level): 12 were lower by 0.2 to 1.3 eV, and 14 higher by 0.2 to 1.0. So the fastest rate at 250 °C moved over a hundredfold on 17 of 75 faces. Both searches share their potentials and their rules for sites, and can miss the same path. These are calculated steps on ideal slabs, and no forecast of whether or where a film grows, even where the methods agree. A rule that we built on such steps called 22 of 50 published cases of selective deposition rightly (44%), where always saying “no selectivity” gets 25."], "members": [{"member": "amorphous Si₃N₄ with 4.3 NH₂ and 4.3 NH per nm²", "note": "[C₅H₇O₂]* + Ru(chd)(CO)₃ → [C₅H₇O₂]Ru(chd)(CO)₂* + CO, where the inhibitor's group is in square brackets. Its top is a constrained structure, and no saddle.", "r²SCAN+rVV10": 1.1, "rev-vdW-DF2": 1.2, "optB88-vdW": 0.87, "HSE06-D3(BJ)": 1.24, "ωB97M-V": 1.06}, {"member": "bare Ru(0001)", "note": "Ru(chd)(CO)₃ → C₉H₇O₃Ru* + H*, by C–H scission.", "r²SCAN+rVV10": -1.86, "rev-vdW-DF2": -1.41, "optB88-vdW": -1.34}]}]}